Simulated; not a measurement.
{"formula": "Ba6Y2W3O18", "space_group": "R-3m", "property": "effective masses", "method": {"name": "r²SCAN without spin–orbit coupling or phonons, as the bare bands' conductivity masses, averaged over each edge's carriers at 300 K", "program": "The DFT code and BoltzTraP2 26.3.1", "known_error": "We have no test on bands as narrow as its holes', whose masses depend strongly on the functional, and whose real carriers often hop as small polarons, while in our tests the electrons' masses of 12 semiconductors were 8% off HSE06's."}, "notes": ["A carrier's mass is the harmonic mean over directions.", "The distance to the next band is the least at one k-point, among the states within 0.1 eV of the edge.", "Spin–orbit coupling on its heavy atoms can change the masses markedly.", "Values are capped at 50 mₑ. A heavier mass is only rough, and the interpolation's noise can make it far too light.", "Coordinates of k are in the reciprocal axes of the conventional cell.", "The remaining notes are on the crystal's structure and ground state.", "In a wide-gap oxide of Ti, V, Nb, Ta, Mo or W, the gap in r²SCAN is typically 0 to 15% below the measured edge of absorption, by our tests."], "structure": {"cell": {"a": 5.894, "c": 42.906}, "sites": [["Ba", "6c", 0, 0, 0.0884], ["Ba", "6c", 0, 0, 0.1872], ["Ba", "6c", 0, 0, 0.3639], ["Y", "6c", 0, 0, 0.2752], ["W", "3a", 0, 0, 0], ["W", "6c", 0, 0, 0.4491], ["O", "18h", 0.1531, 0.8469, 0.4186], ["O", "18h", 0.1546, 0.8454, 0.9743], ["O", "18h", 0.1579, 0.8421, 0.5302]], "relaxed_in": "r²SCAN", "starting_structure": "a guess, made by putting other elements into another crystal's structure, and relaxing or resizing it with learned potentials"}, "values": {"electron_mass_mₑ": 1.8, "electron_masses_by_direction_mₑ": {"in the ab plane": 1.2, "along c": "over 50"}, "electron_density_of_states_mass_mₑ": 6.7, "effective_density_of_conduction_states_at_300_K_per_cm3": 4.3e+20, "conduction_bottom_at": "zone-boundary point k = (0.5, 0, 0.5)", "distance_to_the_next_conduction_band_eV": 0.05, "hole_mass_mₑ": 4.1, "hole_masses_by_direction_mₑ": {"in the ab plane": 3.3, "along c": 7.9}, "hole_density_of_states_mass_mₑ": 5.2, "effective_density_of_valence_states_at_300_K_per_cm3": 3e+20, "valence_top_at": "Γ", "distance_to_the_next_valence_band_eV": 0.0}, "ground_state": {"method": "r²SCAN", "program": "dft", "energy_above_hull_meV_per_atom": 0, "magnetic_order": "none"}, "notes_on_the_results": {"notes": ["Electrons, whose edge lies at the zone-boundary point k = (0.5, 0, 0.5): 1.20 mₑ in the ab plane and 200 along c, with a harmonic mean of 1.80. Their density-of-states mass, with all bands and valleys, is 6.66 mₑ. At the edge's own wavevector, the next band lies 0.71 eV higher. Among the states within 0.1 eV of the edge, that vertical distance falls to about 0.05 eV."]}, "run_times": {"this_property": ["r²SCAN single point with band energies, 6 runs (29 atoms, 25 k-points): from 13 s (bands at 16 k-points) to 67 s (bands at 320 k-points) on 16 vCPUs (AMD EPYC), summing to 3.6 min.", "r²SCAN single point with band energies (29 atoms, 25 k-points, bands at 2 k-points): 17 s on 4 vCPUs (AMD EPYC).", "BoltzTraP2, band interpolation and Boltzmann transport (29 atoms, 10 bands, 412 irreducible k-points): 9 s on 4 vCPUs (Intel Xeon).", "Together these used 59 vCPU-minutes."]}}